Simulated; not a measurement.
{"solid": "Ta2O5", "about": "A crystal that was tested as a rival to conductors in their atomic layer deposition. It may be unstable, or no solid at these temperatures. It was relaxed from a database's structure, with no shaking. No other forms were searched, so this needn't be the lowest or the usual one.", "method": "Plane-wave PAW DFT, with no Hubbard U or spin–orbit coupling. rev-vdW-DF2 made the structures, and the other functionals are single points on those. Each energy had a search for lower electronic states, and is extrapolated to no smearing. optB88-vdW is close kin to rev-vdW-DF2, so their agreement shows little, and RPBE has no dispersion, which leaves layered and molecular crystals strained or unbound. Every functional's thermal terms come from rev-vdW-DF2's harmonic phonons (by phonopy), at a fixed volume, with no electronic, magnetic or configurational entropy. Melting, sublimation and other changes of phase are ignored.", "lab_check": "This sort of solid hasn't been checked against measurements here.", "formation_in_eV_an_atom": {"from": "solid Ta and O₂ as an ideal gas at 1 bar", "static_energy": {"rev-vdW-DF2": -2.962, "r²SCAN+rVV10": -3.098, "optB88-vdW": -3.071, "RPBE": -2.68}, "agreement_on_that": "The methods agree on the sign, and range over 0.42 eV an atom, or 14% of their mean.", "enthalpy_at_298_K": {"rev-vdW-DF2": -2.95, "r²SCAN+rVV10": -3.086, "optB88-vdW": -3.059, "RPBE": -2.668}, "free_energy_at_200_°C": {"rev-vdW-DF2": -2.639, "r²SCAN+rVV10": -2.775, "optB88-vdW": -2.748, "RPBE": -2.357}, "free_energy_at_300_°C": {"rev-vdW-DF2": -2.575, "r²SCAN+rVV10": -2.711, "optB88-vdW": -2.684, "RPBE": -2.293}, "free_energy_at_400_°C": {"rev-vdW-DF2": -2.512, "r²SCAN+rVV10": -2.648, "optB88-vdW": -2.621, "RPBE": -2.23}}, "in_rev-vdW-DF2": {"space_group": "C2/m (12)", "begun_in": "C2", "volume_in_Å³_an_atom": 13.98, "shortest_distances_in_Å": {"O–O": 2.565, "O–Ta": 1.877, "Ta–Ta": 3.341}, "structure": {"cell": {"a_Å": 3.849, "b_Å": 3.89, "c_Å": 19.701, "alpha": 90.307, "beta": 95.607, "gamma": 90.0}, "fractional_positions": "Ta 0.2792 0.4751 0.5694; Ta 0.7098 0.5249 0.4306; Ta 0.9448 0.4752 0.9028; Ta 0.0420 0.5248 0.0972; Ta 0.3754 0.5249 0.7639; Ta 0.6115 0.4751 0.2361; O 0.3763 0.0073 0.7662; O 0.6100 0.9927 0.2338; O 0.7662 0.4987 0.5433; O 0.2230 0.5013 0.4567; O 0.4317 0.4987 0.8766; O 0.5551 0.5013 0.1234; O 0.8884 0.5013 0.7901; O 0.0983 0.4987 0.2099; O 0.3273 0.5000 0.6667; O 0.6606 0.5000 0.3333; O 0.9436 0.9927 0.9004; O 0.0432 0.0073 0.0996; O 0.9934 0.5000 0.0000; O 0.2784 0.9927 0.5671; O 0.7113 0.0073 0.4329"}, "phonons": {"atoms_in_the_supercell": 105, "highest_in_cm⁻¹_with_no_LO–TO_splitting": 1046, "zero_point_energy_in_eV_an_atom": 0.066, "entropy_at_298_K_in_J/K_a_mole_of_formula_units": 151.1}}, "Kohn–Sham_gap_in_eV_on_the_k-mesh,_which_can_miss_the_band_edges_or_a_crossing": {"rev-vdW-DF2": 2.32, "r²SCAN+rVV10": 2.76, "optB88-vdW": 2.36, "RPBE": 2.41}, "doubts": ["Some of these results are doubtful; see the notes after them."], "notes_on_the_results": {"doubts": ["2.7% of its modes are imaginary, down to 161i cm⁻¹, so either this structure would distort or the supercell or its k-mesh is too small. They count as 50 cm⁻¹, which makes its entropy doubtful."]}, "run_times": ["rev-vdW-DF2 relaxation of a crystal (21 atoms): 32 s on 16 vCPUs (AMD EPYC).", "rev-vdW-DF2 single point, with a search for lower electronic states (21 atoms): 46 s on 16 vCPUs (AMD EPYC).", "r²SCAN+rVV10 single point, with a search for lower electronic states (21 atoms): 102 s on 16 vCPUs (AMD EPYC).", "optB88-vdW single point, with a search for lower electronic states (21 atoms): 45 s on 16 vCPUs (AMD EPYC).", "RPBE single point, with a search for lower electronic states (21 atoms): 40 s on 16 vCPUs (AMD EPYC).", "rev-vdW-DF2 forces for phonopy's finite displacements, in the DFT code (105 atoms): 1,568 s on 16 vCPUs (AMD EPYC)."]}